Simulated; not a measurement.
{"material": "P2₁/c As₂Se₃(010) on F-43m TaRuSb(110)", "family": "junctions of semiconductors and insulators", "design": {"substrate": "TaRuSb", "film": "As2Se3", "fit": 1}, "method": "One abrupt interface between two stoichiometric slabs in vacuum, at 0 K, with the film strained to the substrate. Indices are on the axes of each space group's standard setting. Each crystal was relaxed beforehand in r²SCAN+rVV10 in VASP. The learned potential PET-MAD ranked its faces and endings, and with D3 chose the arrangement, and but for magnetic metals and some other magnets set the film's thinning and inner displacements and each slab's far face, which DFT holds as they are. r²SCAN+rVV10 in our DFT code (PAW, 480 eV, dipole correction) relaxed up to 6 Å on each side of the interface, and the same atoms of each slab alone, for up to three pairs of endings. The values are those of the pair with the highest work of separation less the cost of its two cuts, which is the potential's less what the bare slabs gain in DFT. Band edges are those of the unstrained bulk crystals in HSE06, plus any spin–orbit shift from r²SCAN in VASP, lined up by the atoms' potentials in each slab's middle, and followed to the interface along any field there.", "check_against_measurements": {"summary": "The valence offsets were compared with published measurements on 103 pairs, whatever face was measured, and the conduction offsets on 40, many of them derived from measured gaps. They were 0.91 and 0.93 eV off (root mean square). Half of the valence offsets were within 0.38 eV, but 19 missed by over 1 eV, and the worst by 3.9 eV. Sorted afterwards, those with a face that is said to be made neutral by a partly filled plane, or with a warning of a field, did no better than predicting no change, and those with a gap of over 6 eV were about 1.2 eV off. The work and the dipole are unchecked. About a fifth of the library was added after this comparison: most of its magnets, ordered alloys and semimetals, every crystal of over 24 atoms, and those with Pr, Nd or a noble gas.", "properties": {"valence offset": {"bar": "missed, with a mean error in a change of 0.92 eV, against a bar of 0.35 and 1.76 for predicting no change", "least_change_taken_as_resolved": "0.95 eV"}, "conduction offset": {"bar": "missed, with a mean error in a change of 0.70 eV, against a bar of 0.35 and 1.42 for predicting no change", "least_change_taken_as_resolved": "0.95 eV"}}}, "known_limit": "Our DFT code often warns that a k-mesh, which is shifted off Γ, lacks the crystal's symmetry. For 107 bulk crystals with that warning, the HSE06 gaps were within 0.1 eV of VASP's. Its effect on the slabs is untested.", "warnings": ["Nothing tests how far the two crystals would react in time, or whether this interface could be grown. Other faces, endings or oxygen contents can give very different values."], "caution": "Some of these results are doubtful; see the notes after them.", "substrate": {"formula": "TaRuSb", "space_group": "F-43m", "lattice_lengths_A": [6.141, 6.141, 6.141], "face": "(110)", "cells_in_the_ending": 1, "outer_planes_before_relaxing": "TaRuSb, TaRuSb at 2.2 Å", "on_the_relaxed_bare_face": "each element's outermost atom lies at a depth of 0.0 Å for Sb, 0.4 Å for Ru and 0.4 Å for Ta", "hse06_gap_eV": 1.25, "r2scan_rvv10_gap_without_spin_orbit_coupling_eV": 0.86, "spin_orbit_coupling_included": true, "bare_ionisation_energy_eV": 4.77, "bare_electron_affinity_eV": 3.52}, "film": {"formula": "As2Se3", "space_group": "P2_1/c", "lattice_lengths_A": [4.306, 9.982, 12.828], "face": "(010)", "cells_in_the_ending": 1, "outer_planes_before_relaxing": "Se₂, As₂Se at 1.0 Å, As₂Se at 2.2 Å, Se₂ at 3.0 Å", "on_the_relaxed_bare_face": "each element's outermost atom lies at a depth of 0.0 Å for Se and 0.8 Å for As", "note": "The lattice lengths are the unstrained crystal's, and the bare levels the strained film's.", "hse06_gap_eV": 1.96, "r2scan_rvv10_gap_without_spin_orbit_coupling_eV": 1.47, "spin_orbit_coupling_included": true, "bare_ionisation_energy_eV": 5.69, "bare_electron_affinity_eV": 3.73}, "fit": "1 cell of As₂Se₃(010) on 2 of TaRuSb(110), with [100] along [1-10], in 53.3 Å² and 116 atoms; the film is strained by +1.6% and +0.6% in the plane and −0.5% along its normal", "values": {"valence_offset_eV": -0.66, "conduction_offset_eV": 0.06, "work_of_separation_J_per_m2": 1.45, "shortest_distance_across_A": 2.47, "interface_dipole_eV": 0.26, "alignment": "between types I and II, as the two conduction edges are nearly level"}, "standard_errors": {}, "definitions": {"valence_offset_eV": "The film's valence edge less the substrate's.", "conduction_offset_eV": "The film's conduction edge less the substrate's.", "work_of_separation_J_per_m2": "The energy to part the interface into two relaxed slabs, with the film still strained.", "shortest_distance_across_A": "The shortest distance between an atom of the substrate and one of the film.", "interface_dipole_eV": "How far joining raises the film's levels against the substrate's, from where a common vacuum level puts them."}, "search": ["the learned potential PET-MAD, with D3's dispersion, relaxed 32 placings, and has a work of separation of 1.54 J/m² for this one", "TaRuSb ends, before relaxing and in one cell of its face, in TaRuSb, TaRuSb at 2.2 Å", "As₂Se₃ ends, before relaxing and in one cell of its face, in Se₂, As₂Se at 1.0 Å, As₂Se at 2.2 Å, Se₂ at 3.0 Å"], "other_endings": [], "bonding": "shortest distance across 2.47 Å (Se–Ru, the film's atom first); contacts within 1.17 times their covalent radii and 0.7 Å of both atoms' shortest: Se–Ru 3.8 per nm² at 2.47–2.59 Å, As–Ru 1.9 per nm² at 2.51 Å, Se–Ta 5.6 per nm² at 2.62–2.81 Å", "structure": {"cell_A": [[4.342, 0.0, 0.0], [0.0, 12.281, 0.0], [0.0, 0.0, 60.48]], "symbols": "Ta Ru Sb Ta Ru Sb Ta Ru Sb Ta Ru Sb Ta Ru Sb Ta Ru Sb Ta Ru Sb Ta Ru Sb Ta Ru Sb Ta Ru Sb Ta Ru Sb Ta Ru Sb Ta Ru Sb Ta Ru Sb Ta Ru Sb Ta Ru Sb Ta Ru Sb Ta Ru Sb Ta Ru Sb Ta Ru Sb Ta Ru Sb Ta Ru Sb Se Se As As Se Se As As Se Se Se Se As As Se Se As As Se Se Se Se As As Se Se As As Se Se Se Se As As Se Se As As Se Se Se Se As As Se Se As As Se Se", "substrate_atoms": 66, "positions_from_the_learned_potential_A": [[0.0, 12.28, 6.98], [2.18, 4.65, 6.98], [0.0, 2.97, 6.67], [2.17, 3.09, 8.95], [4.34, 1.5, 9.02], [2.17, 0.02, 9.07], [0.0, 12.27, 11.21], [2.17, 4.61, 11.19], [0.0, 3.07, 11.16], [2.17, 3.07, 13.34], [0.0, 1.54, 13.34], [2.17, 0.0, 13.34], [0.0, 0.0, 15.52], [2.17, 4.61, 15.52], [0.0, 3.07, 15.52], [2.17, 3.07, 17.69], [0.0, 1.54, 17.69], [2.17, 0.0, 17.69], [0.0, 0.0, 19.86], [2.17, 4.61, 19.86], [0.0, 3.07, 19.86], [2.17, 3.07, 22.03], [0.0, 1.54, 22.03], [2.17, 0.0, 22.03], [4.34, 12.28, 24.18], [2.17, 4.6, 24.18], [4.34, 3.06, 24.21], [2.17, 3.09, 26.39], [4.33, 1.51, 26.36], [2.16, 0.0, 26.32], [4.32, 0.1, 28.5], [2.16, 4.69, 28.45], [4.32, 3.04, 28.59], [0.0, 6.14, 6.98], [2.18, 10.79, 6.98], [0.0, 9.11, 6.67], [2.17, 9.23, 8.95], [4.34, 7.64, 9.02], [2.17, 6.16, 9.07], [0.0, 6.13, 11.21], [2.17, 10.75, 11.19], [0.0, 9.21, 11.16], [2.17, 9.21, 13.34], [0.0, 7.68, 13.34], [2.17, 6.14, 13.34], [0.0, 6.14, 15.52], [2.17, 10.75, 15.52], [0.0, 9.21, 15.52], [2.17, 9.21, 17.69], [0.0, 7.68, 17.69], [2.17, 6.14, 17.69], [0.0, 6.14, 19.86], [2.17, 10.75, 19.86], [0.0, 9.21, 19.86], [2.17, 9.21, 22.03], [0.0, 7.68, 22.03], [2.17, 6.14, 22.03], [4.34, 6.13, 24.17], [2.17, 10.75, 24.18], [0.0, 9.22, 24.19], [2.19, 9.23, 26.38], [4.34, 7.66, 26.32], [2.16, 6.17, 26.31], [4.31, 6.16, 28.46], [2.19, 10.78, 28.5], [0.05, 9.14, 28.55], [4.07, 12.22, 53.81], [4.1, 6.71, 53.66], [1.29, 1.61, 52.97], [1.32, 5.04, 52.83], [2.08, 9.44, 52.78], [4.24, 3.3, 51.85], [3.49, 11.16, 51.75], [3.46, 7.79, 51.62], [1.92, 0.55, 50.92], [1.91, 6.09, 50.75], [1.63, 9.66, 48.87], [1.62, 2.93, 48.6], [0.08, 7.97, 47.99], [0.05, 4.58, 47.78], [3.63, 0.19, 47.78], [1.45, 6.33, 46.78], [2.22, 10.72, 46.77], [2.25, 1.83, 46.56], [3.79, 9.07, 45.96], [3.79, 3.51, 45.69], [4.0, 12.2, 43.9], [4.01, 6.63, 43.63], [1.2, 1.6, 43.02], [1.24, 4.99, 42.82], [2.0, 9.38, 42.82], [4.17, 3.24, 41.8], [3.41, 11.12, 41.81], [3.37, 7.74, 41.6], [1.84, 0.49, 40.99], [1.82, 6.06, 40.72], [1.63, 9.66, 38.93], [1.62, 2.93, 38.66], [0.08, 7.97, 38.06], [0.05, 4.58, 37.85], [3.63, 0.19, 37.85], [1.45, 6.33, 36.85], [2.22, 10.72, 36.84], [2.25, 1.83, 36.63], [3.79, 9.07, 36.03], [3.79, 3.51, 35.75], [3.39, 12.07, 33.79], [3.62, 6.46, 33.58], [0.51, 1.48, 33.7], [0.8, 4.73, 32.84], [1.46, 9.15, 32.37], [3.75, 2.96, 32.08], [2.89, 10.58, 30.89], [3.08, 7.58, 31.52], [2.06, 0.46, 30.17], [1.48, 5.81, 30.57]], "relaxed_positions_A": [[0.0, 12.28, 6.98], [2.18, 4.65, 6.98], [0.0, 2.97, 6.67], [2.17, 3.09, 8.95], [4.34, 1.5, 9.02], [2.17, 0.02, 9.07], [0.0, 12.27, 11.21], [2.17, 4.61, 11.19], [0.0, 3.07, 11.16], [2.17, 3.07, 13.34], [0.0, 1.54, 13.34], [2.17, 0.0, 13.34], [0.0, 0.0, 15.52], [2.17, 4.61, 15.52], [0.0, 3.07, 15.52], [2.17, 3.07, 17.69], [0.0, 1.54, 17.69], [2.17, 0.0, 17.69], [0.0, 0.0, 19.86], [2.17, 4.61, 19.86], [0.0, 3.07, 19.86], [2.17, 3.07, 22.03], [0.0, 1.54, 22.03], [2.17, 0.0, 22.03], [4.33, 12.28, 24.19], [2.16, 4.6, 24.19], [4.34, 3.07, 24.21], [2.16, 3.09, 26.41], [4.32, 1.51, 26.37], [2.15, -0.0, 26.34], [4.3, 0.13, 28.54], [2.16, 4.71, 28.48], [4.31, 3.04, 28.6], [0.0, 6.14, 6.98], [2.18, 10.79, 6.98], [0.0, 9.11, 6.67], [2.17, 9.23, 8.95], [4.34, 7.64, 9.02], [2.17, 6.16, 9.07], [0.0, 6.13, 11.21], [2.17, 10.75, 11.19], [0.0, 9.21, 11.16], [2.17, 9.21, 13.34], [0.0, 7.68, 13.34], [2.17, 6.14, 13.34], [0.0, 6.14, 15.52], [2.17, 10.75, 15.52], [0.0, 9.21, 15.52], [2.17, 9.21, 17.69], [0.0, 7.68, 17.69], [2.17, 6.14, 17.69], [0.0, 6.14, 19.86], [2.17, 10.75, 19.86], [0.0, 9.21, 19.86], [2.17, 9.21, 22.03], [0.0, 7.68, 22.03], [2.17, 6.14, 22.03], [4.34, 6.14, 24.19], [2.17, 10.74, 24.2], [-0.0, 9.21, 24.2], [2.18, 9.24, 26.41], [4.33, 7.67, 26.36], [2.16, 6.16, 26.33], [4.31, 6.17, 28.51], [2.18, 10.82, 28.54], [0.04, 9.14, 28.58], [4.12, 12.25, 53.81], [4.14, 6.74, 53.66], [1.33, 1.64, 52.97], [1.36, 5.07, 52.83], [2.13, 9.47, 52.78], [4.28, 3.33, 51.84], [3.53, 11.19, 51.74], [3.5, 7.82, 51.62], [1.96, 0.58, 50.92], [1.96, 6.12, 50.75], [1.67, 9.69, 48.86], [1.67, 2.96, 48.59], [0.12, 8.0, 47.99], [0.09, 4.61, 47.78], [3.67, 0.22, 47.78], [1.49, 6.36, 46.78], [2.26, 10.75, 46.77], [2.3, 1.86, 46.56], [3.84, 9.1, 45.96], [3.84, 3.55, 45.68], [4.04, 12.23, 43.9], [4.05, 6.66, 43.62], [1.24, 1.63, 43.02], [1.28, 5.02, 42.81], [2.04, 9.41, 42.82], [4.22, 3.27, 41.8], [3.45, 11.15, 41.81], [3.41, 7.77, 41.6], [1.88, 0.52, 40.99], [1.87, 6.09, 40.72], [1.67, 9.69, 38.93], [1.67, 2.96, 38.66], [0.12, 8.0, 38.06], [0.09, 4.61, 37.85], [3.67, 0.22, 37.85], [1.49, 6.36, 36.85], [2.26, 10.75, 36.84], [2.3, 1.86, 36.63], [3.84, 9.1, 36.02], [3.84, 3.55, 35.75], [3.53, 12.03, 33.77], [3.64, 6.47, 33.63], [0.59, 1.47, 33.58], [0.83, 4.77, 32.91], [1.54, 9.21, 32.39], [3.72, 3.01, 32.13], [2.98, 10.64, 30.91], [3.08, 7.58, 31.57], [2.07, 0.51, 30.21], [1.51, 5.81, 30.59]], "largest_force_eV_per_A": 0.022}, "notes_on_the_results": {"warnings": ["Alone, the slab of TaRuSb has states deep in its gap, as a face that isn't fully reconstructed does. Its bare levels, the dipole and the work may therefore be far from a real surface's, and so may the line-up where the crystals hardly bond.", "The crystals have begun to react or mix, and the values include that. These atoms have lost at least half of their shortest bonds to their own crystal, and are bonded to the other: 1 Se of As₂Se₃ (from As to Ru)."]}, "run_times": ["structure search with the learned potential PET-MAD and D3 (116 atoms): 227 s on 16 vCPUs (AMD EPYC).", "r²SCAN+rVV10 potentials and edges of a bulk crystal in our DFT code, 2 runs (3 to 20 atoms): 5 to 7 s each on 16 vCPUs (AMD EPYC).", "HSE06 band edges of a bulk crystal in our DFT code, 2 runs (3 to 20 atoms): 8 to 35 s each on 16 vCPUs (AMD EPYC).", "r²SCAN+rVV10 relaxation of a slab in our DFT code, 3 runs (50 to 116 atoms): 76 to 760 s each on 16 vCPUs (Intel Xeon).", "r²SCAN+rVV10 single point of a slab in our DFT code, 3 runs (50 to 116 atoms): 66 to 446 s each on 16 vCPUs (AMD EPYC, Intel Xeon)."]}